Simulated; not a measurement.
{"series": "The clean faces of TaSi2 in P6_422 (181)", "what_changes": "the face and its ending", "about": "These values are gathered from the members' own records, and the series may have further members that aren't given here. A pair of members is compared in the methods that have both. The methods disagree on it if two put it in opposite orders, each by more than any stated margin, and it's otherwise too close to tell if one is within that margin. Signs are counted likewise. A percentage is null where the mean size is within the margin. Agreement between methods doesn't show that they're right.", "quantities": [{"quantity": "the surface energy, in J/m²", "methods_and_checks": ["Plane-wave PAW DFT, with no Hubbard U or spin–orbit coupling. rev-vdW-DF2 made the structures, and the other functionals are single points on those. Each energy had a search for lower electronic states, and is extrapolated to no smearing. optB88-vdW is close kin to rev-vdW-DF2, so their agreement shows little, and RPBE has no dispersion, which leaves layered and molecular crystals strained or unbound. Each slab is at least 12 Å thick, with the same ending on both sides and its middle held, and was shaken and relaxed in the face's smallest cell, so no larger reconstruction was searched. optB88-vdW and RPBE have spin on a slab only where rev-vdW-DF2 found a moment. Only up to nine faces with the smallest cells were tried, and none whose two sides can't be alike. Surface energies are at the middle of the range of chemical potentials, whose limits are where the film lies beside its neighbours among the solids that were calculated, by each functional's static energies. The indices are those of a cell with sides of 4.800, 4.800 and 6.586 Å. These surface energies and work functions haven't been checked against measurements."], "members": [{"member": "(10-12), ending 5, whose outer planes as cut, with their depths in Å, are Si2 0.0; Si 0.5; TaSi 0.9; Ta 1.3", "rev-vdW-DF2": 2.06, "r²SCAN+rVV10": 2.22, "optB88-vdW": 1.89, "RPBE": 1.7}, {"member": "(10-11), ending 6, whose outer planes as cut, with their depths in Å, are Si 0.0; Si 0.1; Si 0.7; TaSi 1.2", "rev-vdW-DF2": 2.17, "r²SCAN+rVV10": 2.36, "optB88-vdW": 1.99, "RPBE": 1.82}, {"member": "(10-12), ending 4, whose outer planes as cut, with their depths in Å, are Si 0.0; Si2 0.5; Si 0.9; TaSi 1.3", "rev-vdW-DF2": 2.17, "r²SCAN+rVV10": 2.37, "optB88-vdW": 2.01, "RPBE": 1.82}, {"member": "(10-10), ending 6, whose outer planes as cut, with their depths in Å, are Si2 0.0; Si 0.7; Ta2 1.4; Si 2.2", "rev-vdW-DF2": 2.18, "r²SCAN+rVV10": 2.37, "optB88-vdW": 2.03, "RPBE": 1.84}, {"member": "(11-21), ending 3, whose outer planes as cut, with their depths in Å, are Si 0.0; TaSi 0.1; TaSi2 0.4; TaSi 0.8", "rev-vdW-DF2": 2.18, "r²SCAN+rVV10": 2.35, "optB88-vdW": 2.0, "RPBE": 1.81}, {"member": "(10-11), ending 5, whose outer planes as cut, with their depths in Å, are Si 0.0; Si 0.6; Si 0.7; Si 1.3", "rev-vdW-DF2": 2.21, "r²SCAN+rVV10": 2.44, "optB88-vdW": 2.06, "RPBE": 1.87}, {"member": "(11-20), ending 2, whose outer planes as cut, with their depths in Å, are Si2 0.0; Ta2Si2 0.1; TaSi2 1.3; Si2 2.4", "rev-vdW-DF2": 2.25, "r²SCAN+rVV10": 2.41, "optB88-vdW": 2.07, "RPBE": 1.87}, {"member": "(10-10), ending 3, whose outer planes as cut, with their depths in Å, are Si 0.0; Si2 0.7; Ta 1.3; Si2 2.0", "rev-vdW-DF2": 2.33, "r²SCAN+rVV10": 2.56, "optB88-vdW": 2.21, "RPBE": 1.98}, {"member": "(10-11), ending 1, whose outer planes as cut, with their depths in Å, are Si 0.0; TaSi 0.5; Ta 1.1; TaSi 1.7", "rev-vdW-DF2": 2.33, "r²SCAN+rVV10": 2.5, "optB88-vdW": 2.11, "RPBE": 1.94}, {"member": "(10-10), ending 4, whose outer planes as cut, with their depths in Å, are Si2 0.0; Ta 0.7; Si2 1.3; Si 2.0", "rev-vdW-DF2": 2.41, "r²SCAN+rVV10": 2.63, "optB88-vdW": 2.25, "RPBE": 2.06}, {"member": "(10-11), ending 4, whose outer planes as cut, with their depths in Å, are TaSi 0.0; Si 0.5; Si 1.1; Si 1.2", "rev-vdW-DF2": 2.44, "r²SCAN+rVV10": 2.64, "optB88-vdW": 2.27, "RPBE": 2.07}, {"member": "(11-20), ending 1, whose outer planes as cut, with their depths in Å, are TaSi2 0.0; Si2 1.1; Ta2 1.2; Si2 1.3", "rev-vdW-DF2": 2.44, "r²SCAN+rVV10": 2.61, "optB88-vdW": 2.26, "RPBE": 2.06}, {"member": "(0001), whose outer planes as cut, with their depths in Å, are TaSi2 0.0; TaSi2 2.2; TaSi2 4.4; TaSi2 6.6", "rev-vdW-DF2": 2.56, "r²SCAN+rVV10": 2.78, "optB88-vdW": 2.39, "RPBE": 2.16}, {"member": "(11-21), ending 2, whose outer planes as cut, with their depths in Å, are Si 0.0; TaSi 0.1; Si 1.5; TaSi 1.6", "rev-vdW-DF2": 2.69, "r²SCAN+rVV10": 2.91, "optB88-vdW": 2.49, "RPBE": 2.32}, {"member": "(10-12), ending 3, whose outer planes as cut, with their depths in Å, are TaSi 0.0; Si 0.4; Si 0.8; Si 0.9", "rev-vdW-DF2": 2.7, "r²SCAN+rVV10": 2.96, "optB88-vdW": 2.52, "RPBE": 2.33}, {"member": "(10-10), ending 5, whose outer planes as cut, with their depths in Å, are Ta 0.0; Si2 0.7; Si 1.3; Ta2 2.1", "rev-vdW-DF2": 2.76, "r²SCAN+rVV10": 2.99, "optB88-vdW": 2.52, "RPBE": 2.38}, {"member": "(10-12), ending 6, whose outer planes as cut, with their depths in Å, are Si 0.0; TaSi 0.4; Ta 0.8; TaSi 1.3", "rev-vdW-DF2": 2.76, "r²SCAN+rVV10": 2.99, "optB88-vdW": 2.54, "RPBE": 2.37}, {"member": "(11-21), ending 1, whose outer planes as cut, with their depths in Å, are TaSi2 0.0; Si 0.3; TaSi 0.4; Si 1.8", "rev-vdW-DF2": 2.77, "r²SCAN+rVV10": 3.01, "optB88-vdW": 2.57, "RPBE": 2.38}, {"member": "(10-10), ending 1, whose outer planes as cut, with their depths in Å, are Si 0.0; Ta2 0.8; Si 1.5; Si2 2.2", "rev-vdW-DF2": 2.79, "r²SCAN+rVV10": 3.02, "optB88-vdW": 2.56, "RPBE": 2.4}, {"member": "(10-11), ending 2, whose outer planes as cut, with their depths in Å, are TaSi 0.0; Ta 0.6; TaSi 1.2; Si 1.7", "rev-vdW-DF2": 2.88, "r²SCAN+rVV10": 3.07, "optB88-vdW": 2.63, "RPBE": 2.48}, {"member": "(10-12), ending 2, whose outer planes as cut, with their depths in Å, are Ta 0.0; Ta 0.4; Si 0.5; Si 0.8", "note": "Its atoms moved far, so it's no longer the ending that was cut.", "rev-vdW-DF2": 2.92, "r²SCAN+rVV10": 3.13, "optB88-vdW": 2.68, "RPBE": 2.53}, {"member": "(10-12), ending 1, whose outer planes as cut, with their depths in Å, are TaSi 0.0; Ta 0.5; TaSi 0.9; Si 1.3", "rev-vdW-DF2": 3.07, "r²SCAN+rVV10": 3.31, "optB88-vdW": 2.83, "RPBE": 2.68}, {"member": "(10-11), ending 3, whose outer planes as cut, with their depths in Å, are Ta 0.0; TaSi 0.6; Si 1.1; Si 1.7", "rev-vdW-DF2": 3.08, "r²SCAN+rVV10": 3.31, "optB88-vdW": 2.86, "RPBE": 2.69}, {"member": "(10-10), ending 2, whose outer planes as cut, with their depths in Å, are Ta2 0.0; Si 0.8; Si2 1.4; Ta 2.1", "rev-vdW-DF2": 3.37, "r²SCAN+rVV10": 3.59, "optB88-vdW": 3.1, "RPBE": 2.95}], "agreement": {"margin": 0.03, "all methods": {"on_each_member's_sign": {"agree": 24, "disagree": 0}, "on_each_pair's_order": {"agree": 251, "disagree": 0, "too_close_to_tell": 25}}, "r²SCAN+rVV10 against rev-vdW-DF2": {"on_each_member's_sign": {"agree": 24, "disagree": 0}, "on_each_pair's_order": {"agree": 253, "disagree": 0, "too_close_to_tell": 23}, "mean_difference": 0.209, "mean_absolute_difference_as_percent_of_the_mean_size": 8.1, "mean_absolute_difference_in_changes_between_members_as_percent_of_their_mean_size": 7.9}, "optB88-vdW against rev-vdW-DF2": {"on_each_member's_sign": {"agree": 24, "disagree": 0}, "on_each_pair's_order": {"agree": 252, "disagree": 0, "too_close_to_tell": 24}, "mean_difference": -0.195, "mean_absolute_difference_as_percent_of_the_mean_size": 7.6, "mean_absolute_difference_in_changes_between_members_as_percent_of_their_mean_size": 10.8}, "RPBE against rev-vdW-DF2": {"on_each_member's_sign": {"agree": 24, "disagree": 0}, "on_each_pair's_order": {"agree": 254, "disagree": 0, "too_close_to_tell": 22}, "mean_difference": -0.375, "mean_absolute_difference_as_percent_of_the_mean_size": 14.6, "mean_absolute_difference_in_changes_between_members_as_percent_of_their_mean_size": 5.9}}}]}